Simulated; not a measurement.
{"property": "nucleation of a metal on a surface: a small cluster", "metal": "Ni", "atoms": 2, "substrate": "4H-SiC(0001), with one H on each top Si atom", "series": ["Ni clusters on 4H-SiC(0001), with one H on each top Si atom, by the number of atoms", "Clusters of 2 atoms on 4H-SiC(0001), with one H on each top Si atom, by the metal", "Clusters of 2 Ni atoms, by the substrate"], "slab": "The slab was cut from the bulk crystal, with 4 bilayers and an H-capped back. The lowest bilayer and its H are held. Its cell has 120 atoms. It ends on a hexagonally stacked bilayer, which is one of this polytype's two sorts of terrace.", "method": "Plane-wave PAW DFT, with a dipole correction, a 2×2 k-mesh and 0.03 eV of Gaussian smearing, from which the energies are extrapolated to none. r²SCAN+rVV10 (cutoff 510 eV) chose the structures. PBEsol (510 eV) and rev-vdW-DF2 (510 eV) relaxed those again wherever they give a value, with no wider search. All are on r²SCAN+rVV10's lattice. HSE06+D3(BJ) (510 eV) gives single points on r²SCAN+rVV10's structures. In the DFT code each final energy had a search for lower electronic states with collinear spins, which doesn't try every magnetic order. There is no spin–orbit, zero-point or thermal term, and no vibrations were calculated. The free atom is in each method's lowest state, which needn't be the real atom's.", "search": "The learned potentials PET-MAD-S v1.6.0 and PET-OMat-S v1.0.0 (with D3) and a third one relaxed 430 random, grown and altered starts, and any that split or came within 4.3 Å of its periodic image was dropped. r²SCAN+rVV10 at 450 eV on a 1×1 k-mesh shifted off Γ began to relax 8 of their low structures, and went on with 3, of which 1 had the full settings. A potential also chose some of the relaxations' steps, but every structure here ends on DFT's own forces (at most 0.06 eV/Å, or 0.08 in the other relaxed methods).", "definitions": "On the learned potentials most of this metal's clusters break bonds of this surface, so flat and heaped ones aren't compared. The energies are of the lowest structure that was met by relaxing clusters onto the surface, and include any reaction, so the binding against free atoms is only a lower bound. A positive binding is a gain.", "known_errors": "This method missed our own marks against measurements. In r²SCAN+rVV10, dimers' binding on metals had a median error of 47% (0.09 eV; always guessing the measured median gives 34%), too strong in 6 of 14, with the right sign in 10 of 11 changes over 0.1 eV. Lone atoms' binding, nearly all on metals, had a median error of 26% (0.53 eV; always guessing the measured median gives 15%), too strong in 21 of 26, with the right sign in 48 of 62 changes over 0.1 eV. Whether the flat cluster of six is the lower gave the observed wetting in 50 of 59 pairs, and wrongly said 'wets' in 9 and 'does not wet' in 0, while guessing that metals alone are wetted gets 50. No nitride, silica or passivated face was among these. A search of twice the effort from another seed, on 5 random pairs of this sort, ended over 0.1 eV lower for 3 of 10 structures and as much higher for 1 (by at most 0.6 eV, or 4% of that one's binding against free atoms).", "doubts": ["Some of these results are doubtful; see the notes after them."], "energies_eV": {"binding per atom, against lone adatoms": {"r²SCAN+rVV10": 0.31, "PBEsol": 0.23, "rev-vdW-DF2": 0.31, "HSE06+D3(BJ)": 0.24}, "energy per atom over the bulk metal": {"r²SCAN+rVV10": 1.67, "PBEsol": 1.25, "rev-vdW-DF2": 1.54}, "binding per atom, against free atoms": {"r²SCAN+rVV10": 3.18, "PBEsol": 4.21, "rev-vdW-DF2": 3.33, "HSE06+D3(BJ)": 2.42}}, "agreement_on_the_sign": {"binding per atom, against lone adatoms": "all 4 methods agree"}, "structures_in_r²SCAN+rVV10": {"surface_cell_ang": [[10.65, 0.0], [-5.33, 9.22]], "lowest": {"shape": "a line", "distances_between_neighbours_ang": [2.52], "each_atom's_nearest_in_the_slab_ang": ["H 1.62, H 1.70, H 1.80, C 2.13, Si 2.18, Si 2.25", "H 1.62, H 1.70, H 1.80, C 2.13, Si 2.18, Si 2.25"], "heights_over_the_clean_slab's_highest_atom_but_H_ang": [1.41, 1.41], "slab_bonds_parted": {"H–Si": 1}, "largest_move_of_a_slab_atom_but_H_ang": 0.08, "bader_charge_e": 0.06, "atoms'_Hirshfeld_moments_muB": [0.0, 0.0], "moment_of_the_cell_muB": 0.0, "highest_filled_and_lowest_empty_level_on_the_mesh_from_the_vacuum_eV": [-4.91, -3.6], "binding_within_the_cluster_lifted_off_and_frozen_eV": 1.7, "binding_of_that_frozen_cluster_to_the_slab_eV": 4.67, "distance_to_its_periodic_image_ang": 8.6, "atoms_from_its_middle_ang": ["Ni 1.09 0.63 0.00", "Ni -1.09 -0.63 0.00"], "nearest_slab_atoms_ang": ["H -0.05 0.08 1.02", "H -0.59 -2.25 0.16", "H 2.24 -0.62 0.16", "H -2.88 -0.67 0.15", "H 2.02 2.16 0.15", "C 1.31 0.82 -2.11", "C -1.37 -0.73 -2.11", "Si -0.49 0.85 -1.48", "Si 2.18 -0.72 -1.43", "Si -0.46 -2.25 -1.43", "Si -3.10 -0.71 -1.41", "Si 2.17 2.33 -1.41"]}}, "states_in_HSE06+D3(BJ)": {"lowest": {"moment_of_the_cell_muB": 0.0, "highest_filled_and_lowest_empty_level_on_the_mesh_from_the_vacuum_eV": [-5.71, -3.38]}, "clean slab": {"band_edges_from_the_vacuum_on_a_3x3_mesh_through_Gamma_eV": [-6.5, -3.08]}}, "lone_adatom": {"binding_against_the_free_atom_eV": {"r²SCAN+rVV10": 2.87, "PBEsol": 3.98, "rev-vdW-DF2": 3.03, "HSE06+D3(BJ)": 2.18}, "in_r²SCAN+rVV10": {"each_atom's_nearest_in_the_slab_ang": ["H 1.66, H 1.66, H 1.66, C 2.04, Si 2.21, Si 2.22, Si 2.22"], "heights_over_the_clean_slab's_highest_atom_but_H_ang": [1.31], "largest_move_of_a_slab_atom_but_H_ang": 0.11, "bader_charge_e": -0.02, "atoms'_Hirshfeld_moments_muB": [0.0], "moment_of_the_cell_muB": 0.0, "highest_filled_and_lowest_empty_level_on_the_mesh_from_the_vacuum_eV": [-5.11, -3.45]}}, "free_atom's_unpaired_electrons": {"r²SCAN+rVV10": 2.0, "PBEsol": 2.0, "rev-vdW-DF2": 2.0, "HSE06+D3(BJ)": 2.0}, "bulk_metal_cohesive_energy_eV": {"r²SCAN+rVV10": 4.85, "PBEsol": 5.46, "rev-vdW-DF2": 4.88}, "clean_slab_in_r²SCAN+rVV10": {"band_edges_from_the_vacuum_on_a_3x3_mesh_through_Gamma_eV": [-6.13, -3.29]}, "notes_on_the_results": {"doubts": ["On the learned potentials, bonds of the slab parted under 100% of the clusters of four that were let down on it. Such structures are many, so a lower one may well have been missed, for the lone adatom too.", "The program questioned the state or energy of the free atom in rev-vdW-DF2 (unconfirmed_state)."]}, "run_times": ["relaxations with a learned potential, and not DFT, 3 runs (121 to 122 atoms): 10 to 16 s each on one shared H100.", "search for a cluster's structures on the learned potential PET-MAD-S v1.6.0, 2 runs (121 to 122 atoms): 251 to 773 s each on 8 vCPUs (Intel Xeon).", "search for a cluster's structures on the learned potential PET-OMat-S v1.0.0, 2 runs (121 to 122 atoms): 276 to 785 s each on 8 vCPUs (AMD EPYC).", "r²SCAN+rVV10 points of a first look at a cluster, in the DFT code, 10 runs (121 to 122 atoms): 11 to 29 s each on one H100.", "r²SCAN+rVV10 points of a first look at a cluster (first steps chosen on PET-MAD-S v1.6.0, corrected to them), in the DFT code, 3 runs (121 to 122 atoms): 19 to 25 s each on one H100.", "r²SCAN+rVV10 points of a first look at a cluster (first steps chosen on PET-OMat-S v1.0.0, corrected to them), in the DFT code, 3 runs (121 to 122 atoms): 19 s each on one H100.", "r²SCAN+rVV10 points that relax a cluster (first steps chosen on PET-MAD-S v1.6.0, corrected to them), in the DFT code, 2 runs (122 atoms): 15 to 22 s each on one H100.", "r²SCAN+rVV10 points that relax a cluster, in the DFT code (122 atoms): 10 s on one H100.", "r²SCAN+rVV10 points that relax a cluster, with the search for lower states (first steps chosen on PET-MAD-S v1.6.0, corrected to them), in the DFT code (122 atoms): 26 s on one H100.", "PBEsol points that relax a cluster, with the search for lower states (first steps chosen on PET-MAD-S v1.6.0, corrected to them), in the DFT code (122 atoms): 27 s on one H100.", "rev-vdW-DF2 points that relax a cluster, with the search for lower states (first steps chosen on PET-MAD-S v1.6.0, corrected to them), in the DFT code (122 atoms): 44 s on one H100.", "HSE06+D3(BJ) single point of a cluster on its slab, with the search for lower states, in the DFT code, 2 runs (121 to 122 atoms): 37 to 41 s each on one H100.", "r²SCAN+rVV10 single points of a cluster lifted off its slab, with the search for lower states, in the DFT code (2 atoms): 26 s on one H100.", "r²SCAN+rVV10 relaxation of a clean slab (120 atoms): 79 s on 16 vCPUs (AMD EPYC).", "test of whether clusters break a slab's bonds, on the learned potential PET-MAD-S v1.6.0 (124 atoms): 323 s on 4 vCPUs (AMD EPYC).", "test of whether clusters break a slab's bonds, on the learned potential PET-OMat-S v1.0.0 (124 atoms): 226 s on 4 vCPUs (AMD EPYC).", "drawing of a cluster's random starts, 5 runs (121 to 123 atoms): 2 to 3 s each on 4 vCPUs (AMD EPYC, Intel Xeon).", "r²SCAN+rVV10 points that relax a cluster (first steps chosen on PET-OMat-S v1.0.0, corrected to them), in the DFT code (121 atoms): 16 s on one H100.", "r²SCAN+rVV10 points that relax a cluster, with the search for lower states (first steps chosen on PET-OMat-S v1.0.0, corrected to them), in the DFT code (121 atoms): 25 s on one H100.", "PBEsol relaxation of a clean slab, 2 runs (120 atoms): 12 to 90 s each on 16 vCPUs (AMD EPYC).", "PBEsol points that relax a cluster, with the search for lower states (first steps chosen on PET-OMat-S v1.0.0, corrected to them), in the DFT code (121 atoms): 21 s on one H100.", "rev-vdW-DF2 relaxation of a clean slab, 2 runs (120 atoms): 23 to 136 s each on 16 vCPUs (AMD EPYC).", "rev-vdW-DF2 points that relax a cluster, with the search for lower states (first steps chosen on PET-OMat-S v1.0.0, corrected to them), in the DFT code (121 atoms): 21 s on one H100.", "r²SCAN+rVV10 single point of a clean slab, with the search for lower states, in the DFT code (120 atoms): 78 s on 16 vCPUs (AMD EPYC).", "r²SCAN+rVV10 states of a free atom in the DFT code (1 atoms): 150 s on 8 vCPUs (AMD EPYC).", "r²SCAN+rVV10 relaxation of a bulk metal in the DFT code (1 atoms): 9 s on 8 vCPUs (AMD EPYC).", "r²SCAN+rVV10 single point of a clean slab, for its band edges, in the DFT code (120 atoms): 10 s on one H200.", "PBEsol single point of a clean slab, with the search for lower states, in the DFT code (120 atoms): 57 s on 16 vCPUs (AMD EPYC).", "PBEsol states of a free atom in the DFT code (1 atoms): 27 s on 8 vCPUs (AMD EPYC).", "PBEsol relaxation of a bulk metal in the DFT code (1 atoms): 9 s on 8 vCPUs (AMD EPYC).", "rev-vdW-DF2 single point of a clean slab, with the search for lower states, in the DFT code (120 atoms): 67 s on 16 vCPUs (AMD EPYC).", "rev-vdW-DF2 states of a free atom in the DFT code (1 atoms): 324 s on 8 vCPUs (AMD EPYC).", "rev-vdW-DF2 relaxation of a bulk metal in the DFT code (1 atoms): 10 s on 8 vCPUs (AMD EPYC).", "HSE06+D3(BJ) single point of a clean slab, with the search for lower states, in the DFT code (120 atoms): 38 s on one H200.", "HSE06+D3(BJ) states of a free atom in the DFT code (1 atoms): 253 s on 8 vCPUs (AMD EPYC).", "HSE06+D3(BJ) single point of a clean slab, for its band edges, in the DFT code (120 atoms): 13 s on one H200."]}